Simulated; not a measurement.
{"series": "Paramagnetic pairs with Na on a site of Zn in wurtzite ZnO, at the charge -1", "what_changes": "its partner (a small v is a vacancy)", "about": "These values are gathered from the members' own records, and the series may have further members that aren't given here. A pair of members is compared in the methods that have both. The methods disagree on it if two put it in opposite orders, each by more than any stated margin, and it's otherwise too close to tell if one is within that margin. Signs are counted likewise. A percentage is null where the mean size is within the margin. Agreement between methods doesn't show that they're right.", "quantities": [{"quantity": "the principal hyperfine coupling of ¹⁷O, for the shell and along the axis where it's largest in HSE06, in MHz", "methods_and_checks": ["These are calculated by DFT in VASP, in HSE06, a dielectric-dependent PBE0, r²SCAN and PBEsol, all at HSE06's static structure, with no spin–orbit coupling. Even in the hybrids, a small isotropic part can be off by tens of per cent or more for that reason, as each record's tests on radicals show. Each cell has one k-point. For the same spin density a coupling goes as 1/S. Against measured couplings, HSE06's median error in size was 7% for nuclei other than transition-metal guests' own, which passed our check, and 39% for those, which missed it: d³ and d⁵ ions were too small, and the d⁷ and d⁸ ions of Co, Ni and Cu too large."], "members": [{"member": "Ag_Zn, S = 1/2", "note": "its one k-point may be rough", "HSE06": -129.0, "DD-PBE0": -126.0, "r²SCAN": -122.0, "PBEsol": -83.8}, {"member": "Cu_Zn, S = 1/2", "note": "the PAW file's error in its metal's a is large", "HSE06": -66.4, "DD-PBE0": -67.7, "r²SCAN": -83.3, "PBEsol": -69.4}, {"member": "Li_Zn, S = 1/2", "HSE06": -298.0, "DD-PBE0": -292.0, "r²SCAN": -220.0, "PBEsol": -124.0}, {"member": "N_O, S = 1/2", "HSE06": -21.0, "DD-PBE0": -21.0, "r²SCAN": -22.9, "PBEsol": -23.7}, {"member": "Na_Zn, S = 1/2", "note": "no value for PBEsol, whose state differs from HSE06's", "HSE06": -299.0, "DD-PBE0": -294.0, "r²SCAN": -202.0}], "agreement": {"margin": 1.0, "all methods": {"on_each_member's_sign": {"agree": 5, "disagree": 0}, "on_each_pair's_order": {"agree": 9, "disagree": 1}}, "DD-PBE0 against HSE06": {"on_each_member's_sign": {"agree": 5, "disagree": 0}, "on_each_pair's_order": {"agree": 9, "disagree": 0, "too_close_to_tell": 1}, "mean_difference": 2.54, "mean_absolute_difference_as_percent_of_the_mean_size": 1.9, "mean_absolute_difference_in_changes_between_members_as_percent_of_their_mean_size": 2.5}, "r²SCAN against HSE06": {"on_each_member's_sign": {"agree": 5, "disagree": 0}, "on_each_pair's_order": {"agree": 9, "disagree": 0, "too_close_to_tell": 1}, "mean_difference": 32.6, "mean_absolute_difference_as_percent_of_the_mean_size": 24.7, "mean_absolute_difference_in_changes_between_members_as_percent_of_their_mean_size": 39.1}, "PBEsol against HSE06": {"on_each_member's_sign": {"agree": 4, "disagree": 0}, "on_each_pair's_order": {"agree": 6, "disagree": 0}, "mean_difference": 53.4, "mean_absolute_difference_as_percent_of_the_mean_size": 43.7, "mean_absolute_difference_in_changes_between_members_as_percent_of_their_mean_size": 64.8}}}, {"quantity": "the principal hyperfine coupling of ⁶⁷Zn, for the shell and along the axis where it's largest in HSE06, in MHz", "methods_and_checks": ["These are calculated by DFT in VASP, in HSE06, a dielectric-dependent PBE0, r²SCAN and PBEsol, all at HSE06's static structure, with no spin–orbit coupling. Even in the hybrids, a small isotropic part can be off by tens of per cent or more for that reason, as each record's tests on radicals show. Each cell has one k-point. For the same spin density a coupling goes as 1/S. Against measured couplings, HSE06's median error in size was 7% for nuclei other than transition-metal guests' own, which passed our check, and 39% for those, which missed it: d³ and d⁵ ions were too small, and the d⁷ and d⁸ ions of Co, Ni and Cu too large."], "members": [{"member": "Ag_Zn, S = 1/2", "note": "its one k-point may be rough", "HSE06": -8.56, "DD-PBE0": -8.49, "r²SCAN": -9.56, "PBEsol": -8.31}, {"member": "Cu_Zn, S = 1/2", "note": "the PAW file's error in its metal's a is large", "HSE06": -3.0, "DD-PBE0": -3.08, "r²SCAN": -5.21, "PBEsol": -6.41}, {"member": "Li_Zn, S = 1/2", "HSE06": -22.6, "DD-PBE0": -22.8, "r²SCAN": -24.0, "PBEsol": -18.4}, {"member": "N_O, S = 1/2", "HSE06": -31.8, "DD-PBE0": -31.5, "r²SCAN": -35.5, "PBEsol": -31.8}, {"member": "Na_Zn, S = 1/2", "note": "no value for PBEsol, whose state differs from HSE06's", "HSE06": -20.6, "DD-PBE0": -20.8, "r²SCAN": -22.1}], "agreement": {"margin": 1.0, "all methods": {"on_each_member's_sign": {"agree": 5, "disagree": 0}, "on_each_pair's_order": {"agree": 10, "disagree": 0}}, "DD-PBE0 against HSE06": {"on_each_member's_sign": {"agree": 5, "disagree": 0}, "on_each_pair's_order": {"agree": 10, "disagree": 0}, "mean_difference": -0.022, "mean_absolute_difference_as_percent_of_the_mean_size": 1.0, "mean_absolute_difference_in_changes_between_members_as_percent_of_their_mean_size": 1.8}, "r²SCAN against HSE06": {"on_each_member's_sign": {"agree": 5, "disagree": 0}, "on_each_pair's_order": {"agree": 10, "disagree": 0}, "mean_difference": -1.96, "mean_absolute_difference_as_percent_of_the_mean_size": 11.3, "mean_absolute_difference_in_changes_between_members_as_percent_of_their_mean_size": 8.7}, "PBEsol against HSE06": {"on_each_member's_sign": {"agree": 4, "disagree": 0}, "on_each_pair's_order": {"agree": 6, "disagree": 0}, "mean_difference": 0.26, "mean_absolute_difference_as_percent_of_the_mean_size": 11.9, "mean_absolute_difference_in_changes_between_members_as_percent_of_their_mean_size": 23.0}}}]}